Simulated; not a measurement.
{"material": "P2₁/c ZrO₂(11-1) on P2/c GdTaO₄(11-1)", "family": "junctions of semiconductors and insulators", "design": {"substrate": "GdTaO4", "film": "ZrO2", "fit": 1}, "method": "One abrupt interface between two stoichiometric slabs in vacuum, at 0 K, with the film strained to the substrate. Indices are on the axes of each space group's standard setting. Each crystal was relaxed beforehand in r²SCAN+rVV10 in VASP. The learned potential PET-MAD ranked its faces and endings, and with D3 chose the arrangement, and but for magnetic metals and some other magnets set the film's thinning and inner displacements and each slab's far face, which DFT holds as they are. r²SCAN+rVV10 in our DFT code (PAW, 480 eV, dipole correction) relaxed up to 6 Å on each side of the interface, and the same atoms of each slab alone, for up to three pairs of endings. The values are those of the pair with the highest work of separation less the cost of its two cuts, which is the potential's less what the bare slabs gain in DFT. Band edges are those of the unstrained bulk crystals in HSE06, plus any spin–orbit shift from r²SCAN in VASP, lined up by the atoms' potentials in each slab's middle, and followed to the interface along any field there.", "check_against_measurements": {"summary": "The valence offsets were compared with published measurements on 103 pairs, whatever face was measured, and the conduction offsets on 40, many of them derived from measured gaps. They were 0.91 and 0.93 eV off (root mean square). Half of the valence offsets were within 0.38 eV, but 19 missed by over 1 eV, and the worst by 3.9 eV. Sorted afterwards, those with a face that is said to be made neutral by a partly filled plane, or with a warning of a field, did no better than predicting no change, and those with a gap of over 6 eV were about 1.2 eV off. The work and the dipole are unchecked. About a fifth of the library was added after this comparison: most of its magnets, ordered alloys and semimetals, every crystal of over 24 atoms, and those with Pr, Nd or a noble gas.", "properties": {"valence offset": {"bar": "missed, with a mean error in a change of 0.92 eV, against a bar of 0.35 and 1.76 for predicting no change", "least_change_taken_as_resolved": "0.95 eV"}, "conduction offset": {"bar": "missed, with a mean error in a change of 0.70 eV, against a bar of 0.35 and 1.42 for predicting no change", "least_change_taken_as_resolved": "0.95 eV"}}}, "known_limit": "Where our DFT code holds a lanthanide's 4f shell in the core, it uses pslibrary's PAW files with an added f projector. That projector was set by agreement with VASP, so a repeat in VASP isn't wholly independent.", "warnings": ["The 4f electrons of Gd are held in the core, as for a trivalent atom, by pslibrary's PAW files with an added f projector that was set by agreement with VASP.", "Nothing tests how far the two crystals would react in time, or whether this interface could be grown. Other faces, endings or oxygen contents can give very different values."], "substrate": {"formula": "GdTaO4", "space_group": "P2/c", "lattice_lengths_A": [5.141, 5.462, 5.326], "face": "(11-1)", "cells_in_the_ending": 1, "outer_planes_before_relaxing": "O₃, Gd₂TaO at 1.0 Å, TaO at 1.3 Å, O₃ at 2.0 Å", "on_the_relaxed_bare_face": "each element's outermost atom lies at a depth of 0.0 Å for O, 1.1 Å for Ta and 1.1 Å for Gd", "hse06_gap_eV": 5.6, "r2scan_rvv10_gap_without_spin_orbit_coupling_eV": 4.54, "spin_orbit_coupling_included": true, "bare_ionisation_energy_eV": 8.11, "bare_electron_affinity_eV": 2.51}, "film": {"formula": "ZrO2", "space_group": "P2_1/c", "lattice_lengths_A": [5.141, 5.22, 5.318], "face": "(11-1)", "cells_in_the_ending": 1, "outer_planes_before_relaxing": "O, O₂ at 0.5 Å, Zr₂O at 1.0 Å, Zr₂O at 1.4 Å", "on_the_relaxed_bare_face": "each element's outermost atom lies at a depth of 0.0 Å for O and 0.9 Å for Zr", "note": "The lattice lengths are the unstrained crystal's, and the bare levels the strained film's.", "hse06_gap_eV": 5.2, "r2scan_rvv10_gap_without_spin_orbit_coupling_eV": 4.13, "spin_orbit_coupling_included": true, "bare_ionisation_energy_eV": 7.74, "bare_electron_affinity_eV": 2.54}, "fit": "1 cell of ZrO₂(11-1) on 1 of GdTaO₄(11-1), with [101] along [101], in 46.7 Å² and 144 atoms; the film is strained by +2.7% and +2.3% in the plane and −1.8% along its normal", "values": {"valence_offset_eV": 0.41, "conduction_offset_eV": 0.01, "work_of_separation_J_per_m2": 2.27, "shortest_distance_across_A": 1.91, "interface_dipole_eV": 0.04, "alignment": "between types I and II, as the two conduction edges are nearly level"}, "standard_errors": {}, "definitions": {"valence_offset_eV": "The film's valence edge less the substrate's.", "conduction_offset_eV": "The film's conduction edge less the substrate's.", "work_of_separation_J_per_m2": "The energy to part the interface into two relaxed slabs, with the film still strained.", "shortest_distance_across_A": "The shortest distance between an atom of the substrate and one of the film.", "interface_dipole_eV": "How far joining raises the film's levels against the substrate's, from where a common vacuum level puts them."}, "search": ["the learned potential PET-MAD, with D3's dispersion, relaxed 32 placings, and has a work of separation of 2.31 J/m² for this one", "GdTaO₄ ends, before relaxing and in one cell of its face, in O₃, Gd₂TaO at 1.0 Å, TaO at 1.3 Å, O₃ at 2.0 Å", "ZrO₂ ends, before relaxing and in one cell of its face, in O, O₂ at 0.5 Å, Zr₂O at 1.0 Å, Zr₂O at 1.4 Å", "the potential has no spin, and was given Y in place of Gd"], "other_endings": [], "bonding": "shortest distance across 1.91 Å (O–Ta, the film's atom first); contacts within 1.17 times their covalent radii and 0.7 Å of both atoms' shortest: O–Ta 2.1 per nm² at 1.91 Å, Zr–O 8.6 per nm² at 2.03–2.75 Å, O–Gd 4.3 per nm² at 2.33–2.43 Å", "structure": {"cell_A": [[6.959, 0.0, 0.0], [3.341, 6.716, 0.0], [0.0, 0.0, 50.4]], "symbols": "O O O O Ta Gd Gd Ta O O O O O O O O Ta Gd Gd Ta O O O O O O O O Ta Gd Gd Ta O O O O O O O O Ta Gd Gd Ta O O O O O O O O Ta Gd Gd Ta O O O O O O O O Ta Gd Gd Ta O O O O O O O Zr O Zr Zr O Zr O O O O O O Zr O Zr Zr O Zr O O O O O O Zr O Zr Zr O Zr O O O O O O Zr O Zr Zr O Zr O O O O O O Zr O Zr Zr O Zr O O O O O O Zr O Zr Zr O Zr O O O", "substrate_atoms": 72, "positions_from_the_learned_potential_A": [[2.69, 3.65, 6.82], [6.58, 4.02, 7.26], [5.07, 6.42, 7.14], [4.56, 0.16, 7.56], [8.35, 2.98, 7.96], [3.04, 6.04, 7.96], [4.83, 2.5, 8.04], [6.46, 5.74, 8.08], [6.94, 1.6, 7.94], [2.73, 2.03, 8.9], [8.3, 4.57, 9.01], [4.66, 4.6, 9.04], [6.35, 6.18, 10.03], [9.95, 6.36, 10.21], [5.13, 2.01, 10.24], [7.84, 2.49, 10.89], [4.65, 5.11, 10.94], [3.0, 1.57, 11.08], [8.13, 4.82, 11.22], [6.49, 1.28, 11.3], [3.29, 3.91, 11.37], [6.02, 4.37, 11.97], [1.22, 0.07, 12.02], [4.77, 0.2, 12.2], [6.37, 1.76, 13.22], [2.96, 1.88, 13.4], [8.45, 4.31, 13.46], [4.22, 4.76, 14.09], [4.66, 0.69, 14.12], [6.33, 3.86, 14.25], [1.18, 0.37, 14.35], [2.85, 3.54, 14.48], [6.64, 6.19, 14.51], [9.37, 6.64, 15.15], [4.56, 2.35, 15.2], [8.11, 2.47, 15.38], [2.75, 4.03, 16.4], [6.3, 4.16, 16.58], [4.83, 6.58, 16.63], [4.22, 0.32, 17.27], [8.0, 2.96, 17.3], [9.67, 6.14, 17.43], [4.52, 2.64, 17.53], [6.19, 5.82, 17.66], [6.64, 1.74, 17.69], [2.41, 2.2, 18.32], [7.9, 4.62, 18.38], [4.49, 4.75, 18.56], [6.09, 6.3, 19.58], [9.6, 6.42, 19.74], [4.81, 2.15, 19.78], [7.57, 2.61, 20.4], [4.38, 5.23, 20.47], [2.71, 1.69, 20.57], [7.87, 4.94, 20.69], [6.21, 1.4, 20.77], [3.02, 4.02, 20.9], [5.76, 4.46, 21.47], [0.97, 0.19, 21.48], [4.39, 0.35, 21.71], [6.14, 1.79, 22.66], [2.59, 1.97, 22.88], [8.18, 4.64, 22.93], [3.93, 5.01, 23.57], [4.37, 0.82, 23.61], [6.03, 4.06, 23.7], [0.85, 0.61, 23.84], [2.6, 3.7, 23.84], [6.32, 6.41, 24.35], [5.73, 0.14, 24.75], [4.42, 2.55, 24.39], [7.69, 2.84, 24.64], [5.34, 1.95, 43.58], [2.25, 1.04, 43.09], [7.08, 4.43, 43.01], [7.09, 2.01, 42.68], [3.35, 6.63, 42.59], [5.43, 5.79, 42.43], [8.94, 5.08, 42.16], [3.96, 4.18, 42.49], [3.88, 2.08, 42.18], [7.49, 6.58, 41.63], [1.81, 3.07, 41.51], [5.87, 2.25, 41.13], [5.22, 6.04, 40.48], [9.26, 5.31, 40.08], [3.63, 1.89, 39.94], [7.22, 6.29, 39.57], [7.03, 4.22, 39.38], [2.07, 3.22, 39.36], [5.66, 2.65, 39.15], [7.66, 1.66, 39.1], [3.85, 6.34, 38.92], [4.13, 4.06, 38.57], [5.42, 0.58, 38.45], [5.84, 6.51, 38.05], [1.88, 3.64, 37.36], [5.92, 2.85, 36.96], [3.6, 6.1, 36.82], [3.88, 3.8, 36.47], [3.68, 1.75, 36.29], [5.68, 0.8, 36.23], [2.32, 0.16, 36.06], [7.66, 5.93, 36.01], [7.46, 3.87, 35.82], [0.78, 1.57, 35.47], [5.42, 4.83, 35.34], [2.5, 4.04, 34.94], [5.5, 1.16, 34.25], [2.58, 0.38, 33.85], [7.22, 3.63, 33.71], [7.5, 1.33, 33.36], [3.69, 5.99, 33.18], [5.68, 5.04, 33.12], [2.33, 4.4, 32.95], [4.32, 3.46, 32.9], [4.12, 1.4, 32.71], [7.74, 5.81, 32.36], [2.08, 2.35, 32.23], [6.12, 1.57, 31.83], [5.5, 5.41, 31.14], [2.58, 4.61, 30.73], [3.88, 1.18, 30.62], [7.49, 5.59, 30.25], [7.31, 3.55, 29.97], [2.35, 2.57, 30.01], [5.94, 1.93, 29.84], [0.95, 1.01, 29.85], [4.1, 5.68, 29.63], [4.42, 3.32, 29.22], [9.03, 6.63, 29.12], [6.08, 5.94, 28.76], [2.22, 2.78, 28.0], [6.2, 2.1, 27.61], [3.86, 5.37, 27.6], [4.19, 3.09, 27.11], [4.0, 1.06, 26.81], [6.0, 0.06, 26.89], [5.93, 6.19, 26.78], [7.91, 5.26, 26.88], [7.73, 3.24, 26.62], [1.01, 0.69, 26.14], [5.74, 4.2, 26.1], [2.72, 3.77, 25.74]], "relaxed_positions_A": [[2.69, 3.65, 6.82], [6.58, 4.02, 7.26], [5.07, 6.42, 7.14], [4.56, 0.16, 7.56], [8.35, 2.98, 7.96], [3.04, 6.04, 7.96], [4.83, 2.5, 8.04], [6.46, 5.74, 8.08], [6.94, 1.6, 7.94], [2.73, 2.03, 8.9], [8.3, 4.57, 9.01], [4.66, 4.6, 9.04], [6.35, 6.18, 10.03], [9.95, 6.36, 10.21], [5.13, 2.01, 10.24], [7.84, 2.49, 10.89], [4.65, 5.11, 10.94], [3.0, 1.57, 11.08], [8.13, 4.82, 11.22], [6.49, 1.28, 11.3], [3.29, 3.91, 11.37], [6.02, 4.37, 11.97], [1.22, 0.07, 12.02], [4.77, 0.2, 12.2], [6.37, 1.76, 13.22], [2.96, 1.88, 13.4], [8.45, 4.31, 13.46], [4.22, 4.76, 14.09], [4.66, 0.69, 14.12], [6.33, 3.86, 14.25], [1.18, 0.37, 14.35], [2.85, 3.54, 14.48], [6.64, 6.19, 14.51], [9.37, 6.64, 15.15], [4.56, 2.35, 15.2], [8.11, 2.47, 15.38], [2.75, 4.03, 16.4], [6.3, 4.16, 16.58], [4.83, 6.58, 16.63], [4.22, 0.32, 17.27], [8.0, 2.96, 17.3], [9.67, 6.14, 17.43], [4.52, 2.64, 17.53], [6.19, 5.82, 17.66], [6.64, 1.74, 17.69], [2.41, 2.2, 18.32], [7.9, 4.62, 18.38], [4.49, 4.75, 18.56], [6.09, 6.3, 19.58], [9.61, 6.42, 19.77], [4.83, 2.15, 19.81], [7.55, 2.61, 20.42], [4.38, 5.24, 20.48], [2.71, 1.69, 20.6], [7.87, 4.95, 20.71], [6.21, 1.39, 20.82], [3.03, 4.02, 20.91], [5.75, 4.47, 21.49], [0.96, 0.19, 21.52], [4.4, 0.35, 21.76], [6.12, 1.82, 22.72], [2.61, 1.97, 22.93], [8.19, 4.63, 22.98], [3.91, 5.0, 23.61], [4.37, 0.83, 23.66], [6.03, 4.06, 23.75], [0.85, 0.61, 23.89], [2.59, 3.68, 23.91], [6.33, 6.42, 24.41], [5.72, 0.13, 24.81], [4.41, 2.53, 24.48], [7.71, 2.83, 24.7], [5.35, 1.95, 43.64], [2.26, 1.05, 43.15], [7.09, 4.44, 43.07], [7.09, 2.02, 42.74], [3.36, 6.63, 42.65], [5.44, 5.79, 42.49], [8.95, 5.08, 42.22], [3.97, 4.18, 42.55], [3.88, 2.09, 42.24], [7.5, 6.58, 41.69], [1.82, 3.08, 41.57], [5.88, 2.26, 41.19], [5.22, 6.04, 40.54], [9.27, 5.32, 40.14], [3.63, 1.89, 40.0], [7.23, 6.29, 39.63], [7.04, 4.23, 39.44], [2.08, 3.23, 39.42], [5.66, 2.65, 39.21], [7.67, 1.67, 39.15], [3.85, 6.35, 38.98], [4.14, 4.06, 38.63], [5.43, 0.59, 38.51], [5.85, 6.51, 38.11], [1.89, 3.64, 37.42], [5.93, 2.85, 37.02], [3.61, 6.11, 36.88], [3.89, 3.81, 36.53], [3.69, 1.75, 36.35], [5.68, 0.8, 36.29], [2.33, 0.16, 36.12], [7.67, 5.93, 36.07], [7.47, 3.88, 35.88], [0.79, 1.58, 35.53], [5.43, 4.83, 35.4], [2.51, 4.04, 35.0], [5.51, 1.17, 34.31], [2.59, 0.38, 33.91], [7.23, 3.64, 33.77], [7.51, 1.33, 33.42], [3.69, 5.99, 33.24], [5.69, 5.05, 33.18], [2.33, 4.41, 33.01], [4.33, 3.46, 32.96], [4.13, 1.4, 32.77], [7.75, 5.82, 32.42], [2.09, 2.36, 32.29], [6.13, 1.57, 31.89], [5.51, 5.41, 31.2], [2.58, 4.61, 30.79], [3.89, 1.18, 30.68], [7.49, 5.59, 30.3], [7.32, 3.55, 30.02], [2.36, 2.57, 30.07], [5.95, 1.94, 29.9], [0.96, 1.01, 29.91], [4.11, 5.67, 29.69], [4.43, 3.32, 29.28], [9.04, 6.63, 29.18], [6.09, 5.94, 28.82], [2.22, 2.77, 28.07], [6.2, 2.1, 27.67], [3.86, 5.37, 27.66], [4.2, 3.09, 27.17], [4.0, 1.05, 26.88], [5.99, 0.05, 26.96], [5.93, 6.19, 26.84], [7.91, 5.25, 26.96], [7.73, 3.23, 26.69], [1.01, 0.69, 26.22], [5.75, 4.2, 26.16], [2.72, 3.79, 25.81]], "largest_force_eV_per_A": 0.028}, "run_times": ["structure search with the learned potential PET-MAD and D3 (144 atoms): 433 s on 16 vCPUs (Intel Xeon).", "r²SCAN+rVV10 potentials and edges of a bulk crystal in our DFT code (12 atoms): 5 s on 16 vCPUs (AMD EPYC).", "HSE06 band edges of a bulk crystal in our DFT code (12 atoms): 31 s on 16 vCPUs (AMD EPYC).", "r²SCAN+rVV10 potentials and edges of a bulk crystal in our DFT code (12 atoms): 6 s on 16 vCPUs (AMD EPYC).", "HSE06 band edges of a bulk crystal in our DFT code (12 atoms): 7 s on 16 vCPUs (AMD EPYC).", "r²SCAN+rVV10 relaxation of a slab in our DFT code, 2 runs (72 to 144 atoms): 501 to 3,079 s each on 16 vCPUs (Intel Xeon).", "r²SCAN+rVV10 single point of a slab in our DFT code, 2 runs (72 to 144 atoms): 253 to 490 s each on 16 vCPUs (Intel Xeon).", "r²SCAN+rVV10 relaxation of a slab in our DFT code (72 atoms): 198 s on 16 vCPUs (Intel Xeon).", "r²SCAN+rVV10 single point of a slab in our DFT code (72 atoms): 64 s on 16 vCPUs (Intel Xeon)."]}